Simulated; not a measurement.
{"reaction": "Ga(C2H5)3 + HCOOH → Ga(C2H5)2(HCOO) + C2H6", "what": "Protolysis in the gas: the HCOO of HCOOH takes the place of C2H5 on Ga, and that leaves with its H.", "abbreviations": {"HCOO": "formate"}, "about": "One reaction of two uncharged molecules in the gas. The first is a precursor for atomic layer or chemical vapour deposition, a fragment of one or the product of its earlier exchanges, and the other a co-reactant, etchant, by-product or radical that it may meet. Such reactions run where doses overlap, and are only analogues of those on a surface. The reaction was listed by rule, so the same pair may react faster in another way, and its molecules may never have been made. Each is taken as a monomer, though some, such as BH3 and many of Al's, dimerise. Formulas show which atoms are joined, and no multiple bonds.", "method": {"program": "PySCF 2.15.1, in Gaussian basis sets with density fitting. Elements beyond Kr have scalar-relativistic core potentials, and lighter ones no relativity.", "search": "The learned potential OrbMol-v2 searched each molecule's shapes, conformers and spins. It sought the path from random guesses with the bonds half made, and by drawing the free molecules together, and followed each saddle down on both sides. Isomers of one complex are taken to interconvert freely.", "structures": "The lowest few forms of each molecule and the lowest path's saddles were relaxed in ωB97X-D3(BJ), in def2-TZVP with def2-SVP on C and H. So were that path's intermediates, and the reactants' complex and the deepest one where the potential binds them by over 34 kJ/mol, in one whole spin. That functional also gave the harmonic vibrations (by finite differences), the dipoles, the Mayer bond orders and the Hirshfeld charges, whose free atoms are spherical, spin-restricted Hartree–Fock ones.", "energies": "Single points on those structures in def2-TZVPD, with no counterpoise correction. ωB97M-V is the main method, and each molecule has the spin that is lowest in it. Open shells are unrestricted, and so is a singlet saddle, pair's complex or molecule with a partly filled d shell, where ωB97X-D3(BJ) finds that lower. Those states were tested for stability only in that functional, from which the others start. The d⁰ molecules of Cr, Ru and Os were tested too, unless a doubt says otherwise, but are taken as open shells only where all four functionals prefer that by 8 kJ/mol or more, since exact exchange favours it. Other singlet molecules are restricted and untested. r²SCAN has no exact exchange, and usually puts barriers too low. Spin–orbit coupling is left out, but for the levels of free O, OH and halogen atoms, which are from separate first-order PBE0 runs in our DFT code.", "CCSD(T)": "On restricted Hartree–Fock orbitals with a frozen core, in def2-TZVPP, plus MP2's change on going to def2-QZVPP. It isn't extrapolated to a complete basis. Transition metals' outer s and p shells, and the d shells of Ga to Br and In to I, are correlated in these valence bases with no counterpoise correction, which overbinds their saddles and complexes (by up to 26 kJ/mol, or 39%, in a few tests in MP2).", "thermal_terms": "Ideal gases at 1 bar, of rigid rotors with unscaled harmonic vibrations, each in one conformer. The entropy of modes under about 100 cm⁻¹ is damped by Grimme's formula. All the methods share these terms.", "rates": "Transition-state theory from the free reactants over each saddle, with Eckart's tunnelling. That is in series with their meeting, as hard spheres 5 Å across, and with the products' parting, by detailed balance with such a meeting (or for a single product, with its falling apart at kT/h). They're forward rates, in the limit of high pressure, with any complex in a steady state. An error of 10 kJ/mol changes one eightfold at 300 °C. The shared entropies' error can be tenfold too, and isn't in the spread."}, "known_errors": ["Against measurements on small molecules, ωB97M-V missed three of our five marks. Its reaction enthalpies are off by 7 kJ/mol on average (8%) in 27 cases with no transition metal, which passed, and by 20 (24%) in 14 with one, which missed. Its 16 rates of abstraction are off threefold on average, which passed. Its 12 other rates are off twentyfold, and their changes between like cases by 106%, which missed. The worst are its only two of transition metals: Ti(NMe2)4 with NH3 is ten million times too slow, for no known reason, and Fe(CO)4 with H2, which changes spin, 20,000 times too fast. Its 20 activation energies are off by 7 kJ/mol (42%), which missed. In that order CCSD(T), which lacks that Ti case, is off by 6%, 16%, elevenfold, eightfold and 21%. Four more cases have no calculated rate. Nearly all the rates are of silanes and germanes, and none is of Mo, W, Ru, Rh or Ir, nor of an exchange between centres, a silylation, an addition to an oxo or a transfer of O.", "In 47 random cases with a rate, most of them small, a separate search from other random starts gave one over ten times higher in 1 (2%), by 300,000 times, and over ten times lower in 2.", "DFT refines only the potential's lowest saddle for a stage, unless that fails. "], "molecules": {"Ga(C2H5)3": {"spin": "singlet", "reacting_bonds": ["Ga–C 1.98 Å, order 1.01"], "charges_e": ["Ga +0.50"], "dipole_D": 0.0, "symmetry_number": 3}, "HCOOH": {"spin": "singlet", "reacting_bonds": ["H–O 0.97 Å, order 0.95"], "dipole_D": 1.52, "symmetry_number": 1}, "Ga(C2H5)2(HCOO)": {"spin": "singlet", "reacting_bonds": ["Ga–O 2.06 Å, order 0.49; summed over that group's 2 donor atoms, 0.98"], "charges_e": ["Ga +0.52"], "dipole_D": 0.35, "symmetry_number": 2}, "C2H6": {"spin": "singlet", "reacting_bonds": ["H–C 1.10 Å, order 0.98"], "dipole_D": 0.0, "symmetry_number": 6}}, "reaction_enthalpy_at_298_K_kJ_mol": {"ωB97M-V": -165.7, "PW6B95-D3(BJ)": -170.1, "PBE0-D3(BJ)": -159.5, "r²SCAN-D4": -172.8, "CCSD(T)": -165.8, "range": "13.3 kJ/mol, 8% of their mean size", "signs": "agree"}, "of_which_zero_point_kJ_mol": 4.2, "reaction_entropy_at_298_K_J_mol_K": -33.3, "ωB97M-V_reaction_free_energy_at_1_bar_kJ_mol": {"100 °C": -153.7, "200 °C": -151.0, "300 °C": -148.3, "400 °C": -145.6}, "paths": [{"whole_spin": "singlet", "tries": 208, "path": "The lowest found. A lower one may exist.", "stages": [{"saddle_between": "the reactants' complex and the products' complex, by descents on the potential, whose saddle is like this one", "imaginary_mode_cm-1": "1127i", "enthalpy_over_the_free_reactants_at_298_K_kJ_mol": {"ωB97M-V": -34.2, "PW6B95-D3(BJ)": -31.4, "PBE0-D3(BJ)": -41.6, "r²SCAN-D4": -54.2, "range": "22.8 kJ/mol, 57% of their mean size", "signs": "agree"}, "of_which_zero_point_kJ_mol": -1.7, "entropy_at_298_K_J_mol_K": -187.6, "parting": ["Ga–C 2.16 Å, order 0.60", "H–O 1.19 Å, order 0.51"], "forming": ["Ga–O 2.03 Å, order 0.48", "H–C 1.46 Å, order 0.38"], "charge_on_the_first_reactants_atoms_e": 0.02, "structure_Å": "Ga 0.00 0.00 0.00; C -0.52 1.25 -1.43; H -1.51 0.98 -1.82; H 0.18 1.11 -2.27; C -0.50 2.72 -0.98; H -0.75 3.42 -1.79; H -1.22 2.90 -0.16; H 0.50 3.01 -0.60; C 1.78 -0.26 0.82; H 2.08 0.69 1.29; H 2.51 -0.43 0.01; C 1.84 -1.39 1.85; H 1.58 -2.37 1.39; H 1.13 -1.24 2.67; H 2.84 -1.50 2.29; C -1.44 0.26 1.58; H -1.41 -0.15 2.60; H -0.86 1.20 1.70; C -2.88 0.59 1.17; H -3.38 1.26 1.88; H -3.49 -0.32 1.09; H -2.91 1.08 0.18; O -0.41 -1.83 -0.78; C -1.03 -2.63 -0.04; H -1.21 -3.66 -0.39; O -1.49 -2.33 1.11; H -1.30 -1.16 1.26"}], "lowest_complexes_found": [{"what": "the reactants' complex", "enthalpy_over_the_free_reactants_at_298_K_kJ_mol": {"ωB97M-V": -52.2, "PW6B95-D3(BJ)": -45.9, "PBE0-D3(BJ)": -49.4, "r²SCAN-D4": -55.7, "range": "9.8 kJ/mol, 19% of their mean size", "signs": "agree"}, "entropy_at_298_K_J_mol_K": -163.7, "parting": ["Ga–C 2.02 Å, order 0.90", "H–O 0.99 Å, order 0.91"], "forming": ["Ga–O 2.20 Å, order 0.27", "H–C 2.05 Å, order 0.08"], "charge_on_the_first_reactants_atoms_e": -0.17}]}], "rates": {"°C": [100, 200, 300, 400], "log10_rate_constant_cm3_per_molecule_and_s": {"ωB97M-V": [-11.4, -12.2, -12.7, -12.9], "PW6B95-D3(BJ)": [-11.8, -12.5, -12.9, -13.2], "PBE0-D3(BJ)": [-10.4, -11.4, -12.0, -12.4], "r²SCAN-D4": [-9.5, -10.1, -10.8, -11.4], "range": [2.3, 2.4, 2.1, 1.8]}, "ωB97M-V_log10_chance_per_collision": [-2.0, -2.8, -3.3, -3.6], "ωB97M-V_limited_at_300_°C_by": "a saddle", "ωB97M-V_tunnelling_factor_at_the_highest_saddle": [1.0, 1.0, 1.0, 1.0]}, "doubts": ["Some of these results are doubtful; see the notes after them."], "notes_on_the_results": {"doubts": ["Its highest saddle lies below the free reactants in electronic energy, where transition-state theory overstates the rate. No barrier was sought on the way into the complex before it."]}, "run_times": ["search over shapes, conformers and spins, with the learned potential OrbMol-v2, 4 runs (5 to 22 atoms): 12 to 73 s each on 4 vCPUs (AMD EPYC, Intel Xeon).", "ωB97X-D3(BJ) relaxations and vibrations, and single points in four functionals, in PySCF, 2 runs (19 to 22 atoms): 920 to 1,419 s each on 8 vCPUs (AMD EPYC, Intel Xeon).", "ωB97X-D3(BJ) relaxations and vibrations, and single points in four functionals, in PySCF, 2 runs (5 to 8 atoms): 34 to 63 s each on 4 vCPUs (AMD EPYC).", "search for a reaction's path, with the learned potential OrbMol-v2, 2 runs (27 atoms): 1,729 to 2,161 s each on 16 vCPUs (AMD EPYC).", "ωB97X-D3(BJ) saddle search and vibrations, and single points in four functionals, in PySCF (27 atoms): 2,231 s on 8 vCPUs (AMD EPYC).", "ωB97X-D3(BJ) relaxation of a complex, its vibrations, and single points in four functionals, in PySCF (27 atoms): 3,003 s on 8 vCPUs (AMD EPYC).", "CCSD(T) in a triple-zeta basis, and MP2 in that and a quadruple-zeta one, in PySCF, 2 runs (19 to 22 atoms): 2,484 to 4,328 s each on 32 vCPUs (AMD EPYC).", "CCSD(T) in a triple-zeta basis, and MP2 in that and a quadruple-zeta one, in PySCF, 2 runs (5 to 8 atoms): 26 to 32 s each on 4 vCPUs (AMD EPYC, Intel Xeon)."]}